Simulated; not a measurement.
{"formula": "LiCmSiO4", "space_group": "P2_1/c", "property": "altermagnetism and spin splitting", "method": {"name": "r²SCAN", "program": "dft", "known_error": "Its classing of a given order agreed with a second analysis for all 137 antiferromagnets in our tests, so it is as sure as the calculated order and structure."}, "notes": ["These values belong to the calculated collinear order, which may well not be the real one, and another order would have others.", "The values leave out spin–orbit coupling.", "The remaining notes are on the crystal's structure and ground state.", "Nearly all the compounds of Cm from which the hull is built are copies of like elements' compounds, so a missing competing phase is likelier than usual.", "The gap in r²SCAN is typically 20 to 30% too narrow, by our tests.", "With spin–orbit coupling a gap in r²SCAN is usually too narrow, so it needn't be nearer the real one than the gap without.", "r²SCAN can choose the wrong magnetic order, or give one to a crystal that really has none."], "structure": {"cell": {"a": 5.516, "b": 6.317, "c": 11.09, "beta": 113.2}, "sites": [["Li", "4e", 0.0767, 0.1325, 0.428], ["Cm", "4e", 0.4408, 0.6184, 0.6504], ["Si", "4e", 0.09, 0.6517, 0.3571], ["O", "4e", 0.1732, 0.6634, 0.9686], ["O", "4e", 0.2132, 0.0674, 0.9409], ["O", "4e", 0.2282, 0.1411, 0.2239], ["O", "4e", 0.2321, 0.6613, 0.2522]], "relaxed_in": "r²SCAN", "starting_structure": "a guess, made by putting other elements into another crystal's structure, with its cell estimated from like compounds, by learned potentials and a fit to DFT's volumes"}, "values": {"is_altermagnet": false, "largest_spin_moment_within_a_sphere_μB": 6.41, "best_other_order_less_best_altermagnet_meV_per_magnetic_atom": -2.2}, "ground_state": {"method": "r²SCAN", "program": "dft", "energy_above_hull_meV_per_atom": 3, "magnetic_order": "antiferromagnetic"}, "notes_on_the_results": {"notes": ["In the calculated order, spins are opposed in all of the Cm–Cm pairs at 3.76 Å and in all at 3.94 Å. The real crystal's pattern can be another.", "It isn't an altermagnet, since an inversion takes one spin's atoms to the other's, which makes the two spins' bands the same at every k-point. Of the orders that were searched, the best altermagnet lies 2.2 meV per Cm higher. That compares the best order of each sort on the structure and k-points of the search's rougher runs, and so leaves out what each gains by relaxing."]}}